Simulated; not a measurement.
{"what": "One Ar atom of 25 eV hits AlN(0001), with NH₂ on three in four of the top Al atoms and NH₃ on the rest, along the normal, as an ion from a plasma would", "aimed_at": "a point 0.1 Å from the highest Al atom", "series": "Other records change one of the energy, the projectile, the angle, the aim and the surface.", "method": "Born–Oppenheimer dynamics on r²SCAN forces from plane-wave PAW DFT in VASP, at a cutoff of 400 eV, with the PAW files N_GW_new, Al_GW, H_GW and Ar_GW, the Γ point, Gaussian smearing of 0.08 eV and no dipole correction. Our script moved the atoms by velocity Verlet, with a varying time step. The slab was relaxed in r²SCAN, to forces of 0.03 eV/Å, and starts at rest, with no thermal or zero-point motion. The Ar arrives as a neutral atom with 25 eV far from the surface, and stands for an ion that has been neutralised on its way in. The atoms at the slab's back are on weak springs, with friction and a mass of at least 16 daltons, so that they take up the shock as a deep solid would. Atoms over 4.0 Å to the side of the first contact have a weaker friction, which takes up what would have spread sideways, unless the projectile has touched them or they're off their sites. Spin-polarised states are tried as atoms come loose. They're also tried every 70 steps while a bond is broken. If a trial's state is lower, and the atom or group that gains the moment is loose, that gets the difference back as motion, having been pulled back by too high a state. Otherwise the difference is lost. Whatever comes clear of the slab is taken out of the cell, and its energy is corrected for the rest of its way by calculating it and the slab apart. The run ends 60 fs after the last atom had 1 eV or was on its way out, or at a limit of time or steps. It goes on for up to 510 fs after the hardest collision while a halogen, or a projectile heavier than He, is driven in and most of the energy is potential, since it may then rebound. If a bond has changed, an atom other than H is over 2 Å from its place, or the slab has gained or lost an atom, it's then relaxed with its back held, which is a sudden quench.", "surface": "The slab was cut from the bulk crystal, with 4 bilayers, and H on three in four of the back's N atoms, which fills its bands. The lowest 2 bilayers and those H are held. The best arrangements from annealing with the learned potential PET-MAD-S were at most 0.01 eV lower in DFT. The slab is undoped, so the field of the crystal's spontaneous polarisation isn't screened by carriers. Its lowest empty level lies at its back, which narrows its gap and can take an adsorbate's electron. The cell is Al₄₈N₆₀H₃₆, over 100 Å², and 11.5 Å thick. Here only 33 atoms count as its back, and the rest are free.", "known_errors": "This is one trajectory, and no yield or mean. The first collision changes smoothly with the aim and the energy, but what leaves and what damage stays can change wholly with a shift of a few tenths of an Å, as a real surface's vibrations would bring. The surface is undamaged, where one under a plasma is soon disordered. The electrons stay in their ground state, so an ion's neutralisation energy and any heating of the electrons are left out. Along the part of its path that lies no more than 1 Å outside the slab, Lindhard and Scharff's formula puts the projectile's loss to them at 0.6 eV (2% of its energy), which is only a rough guide for so slow an atom, and ignores the slab's gap, which should lessen it. The usual cells' sizes and frictions were tested with the learned potential NEP89 and a ZBL repulsion, on 780 impacts of Ar at 25 to 75 eV on 13 surfaces, against cells of about 800 to 1,500 atoms, which for the amorphous ones were wider but no deeper. The projectile's fate was the same in 97%, and the energy that it kept differed by a mean 0.4% of the impact's. Where either cell lost an atom off its top, both lost as many in about 70%. The counts of broken bonds differed by 28% of their mean. This sort of impact hasn't been checked against measurements.", "doubts": ["Some of these results are doubtful; see the notes after them."], "depths": "Depths count down from the host's top, which is the highest atom of its own elements in the slab at rest, outside any loose molecule, and are negative above that. Bonds are judged by distance.", "first_atoms_near_the_line_of_flight_in_r²SCAN": [{"atom": "H", "depth_Å": -0.57, "off_the_line_by_Å": 0.75, "bonded_to": "1 N", "its_shortest_bond_Å": 1.02, "Bader_charge_e": 0.45}, {"atom": "H", "depth_Å": -0.46, "off_the_line_by_Å": 0.9, "bonded_to": "1 N", "its_shortest_bond_Å": 1.02, "Bader_charge_e": 0.42}, {"atom": "N", "depth_Å": 0.0, "off_the_line_by_Å": 0.3, "bonded_to": "1 Al and 2 H", "its_shortest_bond_Å": 1.02, "Bader_charge_e": -1.66}, {"atom": "Al", "depth_Å": 1.85, "off_the_line_by_Å": 0.1, "bonded_to": "4 N", "its_shortest_bond_Å": 1.86, "Bader_charge_e": 2.4}], "outcome_in_r²SCAN": "The Ar is reflected, and keeps 3.02 eV (12.1% of its energy). Nothing else leaves within 277 fs. No bond is left broken or new.", "the_trajectory_in_r²SCAN": {"fs": 277, "steps": 284, "the_projectile's_greatest_depth_Å": -0.23, "its_closest_approaches_Å": {"Al": 3.1, "H": 1.71, "N": 1.76}, "what_came_clear": [{"what": "Ar", "through": "the top", "clear_after_fs": 218, "kinetic_energy_far_away_eV": 3.02, "degrees_from_the_normal": 4, "turned_by_degrees": 176, "cost_of_the_rest_of_its_way_when_taken_out_eV": 0.03}], "greatest_kinetic_energy_of_one_of_the_slab's_atoms_eV": {"N": {"in_the_trajectory": 4.18, "from_a_head-on_collision_of_two_free_atoms": 19.22}, "Al": {"in_the_trajectory": 9.06, "from_a_head-on_collision_of_two_free_atoms": 24.06}, "H": {"in_the_trajectory": 1.81, "from_a_head-on_collision_of_two_free_atoms": 2.4}}, "where_the_energy_is_at_the_end_eV": {"the_motion_of_all_that_left": 3.02, "the_motion_of_all_that_stayed": 7.1, "potential_energy": 7.97, "taken_up_by_friction": 7.41, "lost_by_the_total's_error": -0.5}, "some_steps": {"columns": ["fs", "the projectile's depth, Å", "its kinetic energy, eV", "its nearest atom, Å", "the slab's kinetic energy, eV", "the potential energy, eV"], "rows": [[1.2, -3.45, 25.02, "H 2.97", 0.0, -0.02], [7.1, -2.8, 24.81, "H 2.35", 0.0, 0.18], [13.0, -2.16, 22.74, "H 1.84", 0.16, 2.09], [20.3, -1.47, 12.49, "N 1.76", 4.05, 8.46], [32.4, -0.86, 2.32, "H 1.74", 13.6, 9.06], [56.9, -0.47, 0.84, "H 2.28", 9.83, 14.32], [96.9, -0.24, 0.31, "H 2.05", 9.64, 14.53], [127.6, -0.69, 1.18, "H 2.14", 9.49, 12.65], [150.6, -1.31, 1.86, "H 2.20", 8.95, 11.55], [187.1, -2.54, 2.87, "H 2.53", 9.39, 8.88], [203.1, -3.15, 3.04, "H 2.95", 7.86, 9.67], [243.5, null, null, null, 8.25, 7.88]]}}, "the_hardest_collision": {"about": "The step with the greatest force on the projectile, before anything had left. Its potential energy counts from the slab at rest and the projectile far away, and is a single point in each method on r²SCAN's structures.", "fs": 20.3, "depth_Å": -1.47, "nearest_atom": "N", "distance_Å": 1.76, "r²SCAN_force_eV_per_Å": 21.5, "the_projectile's_kinetic_energy_eV": 12.49, "potential_energy_eV": {"r²SCAN": 8.46, "r²SCAN+rVV10": 8.32, "PBEsol": 7.93, "RPBE": 8.81}, "the_methods'_spread": "0.88 eV, which is 4% of the impact's energy"}, "starting_structure": {"about": "36 atoms at and beneath the first contact, relaxed in r²SCAN. All places are in Cartesian Å, with x and y from the aim, and z from the host's top. The line of flight crosses x = y = 0 at z = -1.85.", "cell": [[-5.376, 9.311, 0.0], [-10.752, 0.0, 0.0], [0.0, 0.0, 25.5]], "r²SCAN_gap_on_these_k-points_eV": 3.45, "atoms": ["H 0.03 -0.74 0.57", "H -0.72 3.33 0.57", "H 3.18 1.95 0.58", "H -2.22 -1.07 0.53", "H -3.56 -2.05 0.49", "H 0.00 -3.94 0.46", "H -0.07 0.90 0.46", "H 1.81 1.03 0.46", "H 0.75 2.60 0.46", "H -2.02 1.04 0.34", "H 2.66 -0.73 0.34", "H -0.83 -2.58 0.30", "H -3.71 1.21 0.28", "H 3.35 -2.27 0.28", "H 1.65 -2.13 0.24", "H -2.73 2.62 0.24", "N -0.30 0.02 0.00", "N 2.68 1.28 0.00", "N 0.11 3.23 0.00", "N -2.72 -1.78 0.00", "N 0.03 -3.04 -0.01", "N 2.56 -1.68 -0.03", "N -2.80 1.61 -0.03", "Al -2.75 -1.61 -1.85", "Al -0.09 -0.03 -1.85", "Al 2.63 1.48 -1.85", "Al -0.05 3.08 -1.85", "Al -0.06 -3.14 -1.88", "Al 2.61 -1.60 -1.96", "Al -2.76 1.52 -1.96", "N 1.70 -0.05 -2.48", "N -0.96 1.53 -2.48", "N -0.96 -1.59 -2.47", "N 1.74 3.05 -2.48", "N -3.64 -0.05 -2.48", "N 1.73 -3.16 -2.51"]}, "notes_on_the_results": {"doubts": ["The total energy rose by up to 0.52 eV (2% of the impact's energy)."]}, "run_times": ["r²SCAN relaxation in VASP (144 atoms): 729 s on 32 vCPUs (AMD EPYC).", "single points of a free atom or molecule in VASP, in several spin states (r²SCAN) (1 atoms): 32 s on 16 vCPUs (AMD EPYC).", "a leg of a r²SCAN trajectory in VASP, 2 runs (145 atoms): 5,484 to 7,231 s each on 32 vCPUs (AMD EPYC).", "single points in VASP (r²SCAN, r²SCAN+rVV10, PBEsol, RPBE), 2 runs (144 to 145 atoms): 194 to 199 s each on 32 vCPUs (AMD EPYC).", "single points of a free atom or molecule in VASP, in several spin states (r²SCAN, r²SCAN+rVV10, PBEsol, RPBE) (1 atoms): 54 s on 16 vCPUs (AMD EPYC).", "r²SCAN single point in VASP, with Bader's charges by critic2 (144 atoms): 118 s on 32 vCPUs (AMD EPYC)."]}